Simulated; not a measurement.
{"series": "Adsorption of SiCl4 on fluorinated crystalline oxides, beyond DFT", "what_changes": "the oxide", "about": "These values are gathered from the members' own records, and the series may have further members that aren't given here. A pair of members is compared in the methods that have both. The methods disagree on it if two put it in opposite orders, each by more than any stated margin, and it's otherwise too close to tell if one is within that margin. Signs are counted likewise. A percentage is null where the mean size is within the margin. Agreement between methods doesn't show that they're right.", "quantities": [{"quantity": "adsorption energy, in eV", "methods_and_checks": ["Plane-wave PAW DFT, with one adsorbate in a periodic slab's cell. A learned potential proposed the poses, r²SCAN+rVV10 relaxed the best, and the other functionals took its lowest structure, which they relaxed again on metals and left as it was elsewhere, so another form may be lower in them. Each value is for the lowest structure found in which the adsorbate stays whole, counted from the clean slab and the free adsorbate, and is negative for binding. A member that reacted in every start, or in effect in its lowest structure, is missing. Reactions weren't searched for and no barrier was calculated, so a member with no remark on a lower product may be only metastable too. Members can also differ in their cell, as each one's coverage shows, and unlike surfaces in their slab's thickness and in how fully they're ended. The methods beyond DFT are single points on r²SCAN+rVV10's structures. The RPA takes the whole slab and PBEsol's orbitals, and rSE adds renormalised single excitations. A CCSD(T)-corrected value is RPA+rSE's on the slab, or failing that r²SCAN+rVV10's, plus CCSD(T)'s difference from it on a capped cluster."], "members": [{"member": "fluorinated α-Al₂O₃(0001), with 15.3 bridging F per nm²", "note": "0.7 per nm²; no bond to the surface; in r²SCAN+rVV10 its class is unchecked against measurements; in RPA+rSE its class is unchecked against measurements", "RPA+rSE": -0.27, "RPA": -0.22, "r²SCAN+rVV10": -0.33, "rev-vdW-DF2": -0.28, "RPBE-D3": -0.34, "HSE06-D3": -0.45, "ωB97M-V": -0.36}, {"member": "α-cristobalite SiO₂(101) with 4.9 F per nm²", "note": "0.6 per nm²; no bond to the surface; in r²SCAN+rVV10 its class is unchecked against measurements; in CCSD(T) its class is unchecked against measurements", "CCSD(T)-corrected": -0.31, "RPA+rSE": -0.33, "RPA": -0.26, "r²SCAN+rVV10": -0.37, "rev-vdW-DF2": -0.3, "RPBE-D3": -0.33, "HSE06-D3": -0.43, "ωB97M-V": -0.39}, {"member": "fluorinated anatase TiO₂(101), with 5.2 terminal F and 5.2 bridging F per nm²", "note": "0.9 per nm²; no bond to the surface; in r²SCAN+rVV10 its class is unchecked against measurements; in RPA+rSE its class is unchecked against measurements", "RPA+rSE": -0.36, "RPA": -0.29, "r²SCAN+rVV10": -0.36, "rev-vdW-DF2": -0.27, "RPBE-D3": -0.34, "HSE06-D3": -0.49, "ωB97M-V": -0.37}, {"member": "fluorinated wurtzite ZnO(10-10), with 11.9 F per nm²", "note": "0.7 per nm²; no bond to the surface; counted from a metastable form of the clean slab; the search also met a lower product of a reaction, at -1.74 eV in r²SCAN+rVV10; in r²SCAN+rVV10 its class is unchecked against measurements; in RPA+rSE its class is unchecked against measurements", "RPA+rSE": -0.48, "RPA": -0.33, "r²SCAN+rVV10": -0.54, "rev-vdW-DF2": -0.37, "RPBE-D3": -0.36, "HSE06-D3": -0.56, "ωB97M-V": -0.53}, {"member": "fluorinated β-Ga₂O₃(010), with 2.9 terminal F and 8.7 bridging F per nm²", "note": "0.7 per nm²; Si bonded to the surface's F at 1.81 Å; counted from a metastable form of the clean slab; the search also met a lower product of a reaction, at -1.71 eV in r²SCAN+rVV10; in r²SCAN+rVV10 its class is unchecked against measurements; in RPA+rSE its class is unchecked against measurements", "RPA+rSE": -0.66, "RPA": -0.4, "r²SCAN+rVV10": -0.78, "rev-vdW-DF2": -0.53, "RPBE-D3": -0.16, "HSE06-D3": -0.72, "ωB97M-V": -0.73}, {"member": "fluorinated bixbyite Y₂O₃(111), with 3.1 bridging F per nm²", "note": "0.5 per nm²; Si bonded to the surface's O at 1.64 Å; the search also met a lower product of a reaction, at -3.27 eV in r²SCAN+rVV10; in r²SCAN+rVV10 its class is unchecked against measurements; in RPA+rSE its class is unchecked against measurements", "RPA+rSE": -1.63, "RPA": -1.41, "r²SCAN+rVV10": -1.72, "rev-vdW-DF2": -1.36, "RPBE-D3": -0.99, "HSE06-D3": -1.93, "ωB97M-V": -1.79}, {"member": "fluorinated monoclinic ZrO₂(-111), with 18.0 F per nm²", "note": "0.8 per nm²; no bond to the surface; counted from a metastable form of the clean slab; in r²SCAN+rVV10 its class is unchecked against measurements; in RPA+rSE its class is unchecked against measurements", "RPA+rSE": -0.43, "RPA": -0.34, "r²SCAN+rVV10": -0.46, "rev-vdW-DF2": -0.35, "RPBE-D3": -0.37, "HSE06-D3": -0.59, "ωB97M-V": -0.5}, {"member": "fluorinated bixbyite In₂O₃(111), with 3.4 bridging F per nm²", "note": "0.6 per nm²; Si bonded to the surface's F at 1.64 Å, with 2 In–F bonds of the slab opened; the search also met a lower product of a reaction, at -1.98 eV in r²SCAN+rVV10; in r²SCAN+rVV10 its class is unchecked against measurements; in RPA+rSE its class is unchecked against measurements", "RPA+rSE": -0.88, "RPA": -0.72, "r²SCAN+rVV10": -1.08, "rev-vdW-DF2": -0.68, "RPBE-D3": -0.37, "HSE06-D3": -1.17, "ωB97M-V": -1.09}, {"member": "fluorinated rutile SnO₂(110), with 4.7 terminal F and 4.7 bridging F per nm²", "note": "0.8 per nm²; no bond to the surface; the search also met a lower product of a reaction, at -1.22 eV in r²SCAN+rVV10; in r²SCAN+rVV10 its class is unchecked against measurements; in RPA+rSE its class is unchecked against measurements", "RPA+rSE": -0.42, "RPA": -0.29, "r²SCAN+rVV10": -0.45, "rev-vdW-DF2": -0.35, "RPBE-D3": -0.35, "HSE06-D3": -0.53, "ωB97M-V": -0.46}, {"member": "fluorinated monoclinic HfO₂(-111), with 18.3 F per nm²", "note": "0.8 per nm²; no bond to the surface; counted from a metastable form of the clean slab; in r²SCAN+rVV10 its class is unchecked against measurements; in RPA+rSE its class is unchecked against measurements", "RPA+rSE": -0.42, "RPA": -0.34, "r²SCAN+rVV10": -0.46, "rev-vdW-DF2": -0.35, "RPBE-D3": -0.37, "HSE06-D3": -0.58, "ωB97M-V": -0.5}], "agreement": {"margin": 0.05, "all methods": {"on_each_member's_sign": {"agree": 10, "disagree": 0}, "on_each_pair's_order": {"agree": 10, "disagree": 7, "too_close_to_tell": 28}}, "RPA against RPA+rSE": {"on_each_member's_sign": {"agree": 10, "disagree": 0}, "on_each_pair's_order": {"agree": 32, "disagree": 0, "too_close_to_tell": 13}, "mean_difference": 0.128, "mean_absolute_difference_as_percent_of_the_mean_size": 21.8, "mean_absolute_difference_in_changes_between_members_as_percent_of_their_mean_size": 20.5}, "r²SCAN+rVV10 against RPA+rSE": {"on_each_member's_sign": {"agree": 10, "disagree": 0}, "on_each_pair's_order": {"agree": 38, "disagree": 0, "too_close_to_tell": 7}, "mean_difference": -0.067, "mean_absolute_difference_as_percent_of_the_mean_size": 11.4, "mean_absolute_difference_in_changes_between_members_as_percent_of_their_mean_size": 15.8}, "rev-vdW-DF2 against RPA+rSE": {"on_each_member's_sign": {"agree": 10, "disagree": 0}, "on_each_pair's_order": {"agree": 33, "disagree": 0, "too_close_to_tell": 12}, "mean_difference": 0.104, "mean_absolute_difference_as_percent_of_the_mean_size": 18.0, "mean_absolute_difference_in_changes_between_members_as_percent_of_their_mean_size": 23.3}, "RPBE-D3 against RPA+rSE": {"on_each_member's_sign": {"agree": 10, "disagree": 0}, "on_each_pair's_order": {"agree": 10, "disagree": 7, "too_close_to_tell": 28}, "mean_difference": 0.19, "mean_absolute_difference_as_percent_of_the_mean_size": 34.7, "mean_absolute_difference_in_changes_between_members_as_percent_of_their_mean_size": 70.8}, "HSE06-D3 against RPA+rSE": {"on_each_member's_sign": {"agree": 10, "disagree": 0}, "on_each_pair's_order": {"agree": 35, "disagree": 0, "too_close_to_tell": 10}, "mean_difference": -0.157, "mean_absolute_difference_as_percent_of_the_mean_size": 26.7, "mean_absolute_difference_in_changes_between_members_as_percent_of_their_mean_size": 23.7}, "ωB97M-V against RPA+rSE": {"on_each_member's_sign": {"agree": 10, "disagree": 0}, "on_each_pair's_order": {"agree": 37, "disagree": 0, "too_close_to_tell": 8}, "mean_difference": -0.084, "mean_absolute_difference_as_percent_of_the_mean_size": 14.3, "mean_absolute_difference_in_changes_between_members_as_percent_of_their_mean_size": 16.3}}}]}